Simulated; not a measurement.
{"property": "wetting of a surface by a metal: the energies of its first pseudomorphic layers", "metal": "Ir", "substrate": "V(110)", "series": ["Whole layers on V(110), by the metal", "Whole layers of Ir, by the substrate"], "slab": "The slab was cut from the bulk crystal, and its lowest 2 atoms are held. Its cell has 8 atoms.", "method": "Plane-wave PAW DFT, with a dipole correction, a 18×16 k-mesh and 0.15 eV of Gaussian smearing, from which the energies are extrapolated to none. r²SCAN+rVV10 (cutoff 570 eV) chose the structures. PBEsol (420 eV), rev-vdW-DF2 (420 eV) and RPBE (420 eV) relaxed those again wherever they give a value, with no wider search. Each of these has its own lattice constant. In the DFT code each final energy had a search for lower electronic states with collinear spins, which doesn't try every magnetic order. There is no spin–orbit, zero-point or thermal term, and no vibrations were calculated. The free atom is in each method's lowest state, which needn't be the real atom's.", "search": "Each layer has one atom in the face's smallest cell. It was relaxed from each deep hollow of the best stack so far. Each method then relaxed the best again from a shifted start with no symmetry, while the other places may be saddles. The buried layer began as the first, with its atom and the substrate's top one swapped. The face's smallest cell allows nothing with a longer period, such as a slightly denser or looser layer, a dislocation, a ripple, or an alloy or antiferromagnetic order within a layer, any of which could lie lower. The clean face is unreconstructed too, which favours wetting where the real one reconstructs.", "definitions": "A layer's energy is the best stack's with it less the best without it, for each atom, over the unstrained bulk metal. If the first is negative, a whole layer is lower than large islands on this bare surface, so the metal wets it in equilibrium. If it's positive, this pseudomorphic layer alone doesn't wet.", "known_errors": "This method missed our own mark against measurements. In r²SCAN+rVV10 the first layer's sign gave the observed growth in 29 of 35 pairs, and wrongly said 'wets' in 1 and 'does not wet' in 5, while guessing that metals alone are wetted gets 29. Most of the latter misses are cobalt's. Real growth needn't be in equilibrium, and no nitride or carbide was among those pairs. On twelve of their own faces, metals' layers, which should be zero, were within 0.04 eV of it (about 1% of their cohesive energies). The smallest cell can hold a layer that isn't stable. Growing a stack layer by layer can miss a lower one. ", "doubts": ["Some of these results are doubtful; see the notes after them."], "layers'_energies_over_the_bulk_metal_eV": {"layer 1": {"r²SCAN+rVV10": -0.66, "PBEsol": -0.56, "rev-vdW-DF2": -0.58, "RPBE": -0.68}, "layer 2": {"r²SCAN+rVV10": 0.68, "PBEsol": 0.65, "rev-vdW-DF2": 0.64, "RPBE": 0.6}, "layer 3": {"r²SCAN+rVV10": 0.45, "PBEsol": 0.46, "rev-vdW-DF2": 0.45, "RPBE": 0.39}}, "agreement_on_the_sign": {"layer 1": "all 4 methods agree", "layer 2": "all 4 methods agree", "layer 3": "all 4 methods agree"}, "first_layer's_change_of_the_surface_energy_J_per_m2": {"r²SCAN+rVV10": -1.69, "PBEsol": -1.44, "rev-vdW-DF2": -1.47, "RPBE": -1.68}, "first_layer's_binding_against_free_atoms_eV": {"r²SCAN+rVV10": 8.24, "PBEsol": 8.93, "rev-vdW-DF2": 8.29, "RPBE": 7.21}, "first_layer_buried_under_the_substrate's_top_layer_over_lying_on_it_eV": {"r²SCAN+rVV10": 0.35, "PBEsol": 0.39, "rev-vdW-DF2": 0.38, "RPBE": 0.41}, "free_atom's_unpaired_electrons": {"r²SCAN+rVV10": 3.0, "PBEsol": 3.0, "rev-vdW-DF2": 3.0, "RPBE": 3.0}, "bulk_metal_cohesive_energy_eV": {"r²SCAN+rVV10": 7.58, "PBEsol": 8.38, "rev-vdW-DF2": 7.71, "RPBE": 6.53}, "in_r²SCAN+rVV10": {"surface_cell_ang": [[2.577, 0.0], [1.718, 2.429]], "bulk_metal": "fcc, with a = 3.834 Å", "principal_strains_of_the_layers_percent": {"against its own fcc (111)": [9.7, -10.4], "against bcc (110) at the same volume per atom": [-2.2, -2.2]}, "clean_slab": {"work_function_eV": 4.67}, "with 1 layer": {"neighbours_beneath_from_the_first_layer_up": ["2 V at 2.56 Å and 1 V at 2.59 Å"], "bader_charges_from_the_first_layer_up_e": [-0.52], "Hirshfeld_moments_from_the_first_layer_up_muB": [0.0], "top_layer's_d_band_centre_within_-10_to_8_eV_of_the_Fermi_level_eV": -2.31, "work_function_eV": 4.87, "atoms_ang": ["V 0.000 0.000 2.000", "V 0.859 1.215 4.104", "V 0.000 -0.003 6.198", "V 0.854 1.208 8.301", "V -0.009 -0.010 10.405", "V 0.854 1.196 12.522", "V 0.006 -0.029 14.600", "V 0.874 1.179 16.691", "Ir 2.130 2.113 18.715"]}, "with 2 layers": {"neighbours_beneath_from_the_first_layer_up": ["2 V at 2.53 Å and 1 V at 2.87 Å, and straight above V at a depth of 4.11 Å", "1 Ir at 2.64 Å and 2 Ir at 2.76 Å"], "bader_charges_from_the_first_layer_up_e": [-0.42, -0.08], "Hirshfeld_moments_from_the_first_layer_up_muB": [0.0, 0.0], "top_layer's_d_band_centre_within_-10_to_8_eV_of_the_Fermi_level_eV": -2.28, "work_function_eV": 5.72, "atoms_ang": ["V 0.000 0.000 2.000", "V 0.859 1.215 4.104", "V 0.002 -0.002 6.198", "V 0.864 1.210 8.299", "V 0.009 -0.009 10.408", "V 0.870 1.204 12.521", "V -0.003 -0.002 14.605", "V 0.832 1.229 16.664", "Ir 1.611 2.500 18.714", "Ir 3.027 3.323 20.937"]}, "with 3 layers": {"neighbours_beneath_from_the_first_layer_up": ["2 V at 2.55 Å and 1 V at 2.84 Å", "1 Ir at 2.65 Å and 2 Ir at 2.76 Å", "1 Ir at 2.65 Å and 2 Ir at 2.70 Å"], "top_layer's_other_places_over_this_one_eV": {"1 Ir at 2.65 Å and 2 Ir at 2.69 Å, and straight above Ir at a depth of 4.39 Å": 0.0}, "bader_charges_from_the_first_layer_up_e": [-0.48, 0.04, -0.06], "Hirshfeld_moments_from_the_first_layer_up_muB": [0.02, 0.1, 0.12], "top_layer's_d_band_centre_within_-10_to_8_eV_of_the_Fermi_level_eV": -2.37, "work_function_eV": 5.62, "atoms_ang": ["V 0.000 0.000 2.000", "V 0.859 1.215 4.104", "V 0.001 0.000 6.199", "V 0.863 1.215 8.298", "V 0.011 -0.002 10.411", "V 0.870 1.216 12.518", "V -0.006 0.015 14.607", "V 0.807 1.262 16.673", "Ir 1.543 2.564 18.740", "Ir 2.941 3.397 20.967", "Ir 4.283 4.268 23.142"]}, "with the buried layer": {"top_atoms_ang": ["V 0.864 1.219 12.512", "V 0.005 0.004 14.548", "Ir 0.864 1.219 16.672", "V 1.722 2.434 18.755"]}}, "notes_on_the_results": {"doubts": ["The program questioned the state or energy of the clean slab in r²SCAN+rVV10 (unconfirmed_state).", "The clean slab is magnetic in r²SCAN+rVV10, which may be an artefact, and the energies there include whatever of that magnetism the metal quenches."]}, "run_times": ["r²SCAN+rVV10 relaxation of a bulk metal in the DFT code, 2 runs (1 atoms): 10 to 12 s each on 8 vCPUs (AMD EPYC).", "r²SCAN+rVV10 relaxation of a clean slab (8 atoms): 446 s on 16 vCPUs (AMD EPYC).", "r²SCAN+rVV10 relaxation of whole layers, with the search for lower states, in the DFT code, 10 runs (9 to 11 atoms): 684 to 1,467 s each on 8 vCPUs (AMD EPYC).", "r²SCAN+rVV10 relaxation of whole layers from a shifted start, with no symmetry, in the DFT code, 4 runs (9 to 11 atoms): 183 to 378 s each on 8 vCPUs (AMD EPYC).", "PBEsol relaxation of a bulk metal in the DFT code, 2 runs (1 atoms): 8 to 11 s each on 8 vCPUs (AMD EPYC).", "PBEsol relaxation of a clean slab (8 atoms): 26 s on 16 vCPUs (AMD EPYC).", "PBEsol relaxation of whole layers, with the search for lower states, in the DFT code, 4 runs (9 to 11 atoms): 136 to 221 s each on 8 vCPUs (AMD EPYC).", "PBEsol relaxation of whole layers from a shifted start, with no symmetry, in the DFT code, 4 runs (9 to 11 atoms): 43 to 106 s each on 8 vCPUs (AMD EPYC).", "rev-vdW-DF2 relaxation of a bulk metal in the DFT code, 2 runs (1 atoms): 7 to 11 s each on 8 vCPUs (AMD EPYC).", "rev-vdW-DF2 relaxation of a clean slab (8 atoms): 33 s on 16 vCPUs (AMD EPYC).", "rev-vdW-DF2 relaxation of whole layers, with the search for lower states, in the DFT code, 4 runs (9 to 11 atoms): 116 to 311 s each on 8 vCPUs (AMD EPYC, Intel Xeon).", "rev-vdW-DF2 relaxation of whole layers from a shifted start, with no symmetry, in the DFT code, 4 runs (9 to 11 atoms): 31 to 88 s each on 8 vCPUs (AMD EPYC).", "RPBE relaxation of a bulk metal in the DFT code, 2 runs (1 atoms): 9 to 10 s each on 8 vCPUs (AMD EPYC).", "RPBE relaxation of a clean slab (8 atoms): 33 s on 16 vCPUs (AMD EPYC).", "RPBE relaxation of whole layers, with the search for lower states, in the DFT code, 4 runs (9 to 11 atoms): 168 to 241 s each on 8 vCPUs (AMD EPYC, Intel Xeon).", "RPBE relaxation of whole layers from a shifted start, with no symmetry, in the DFT code, 4 runs (9 to 11 atoms): 50 to 94 s each on 8 vCPUs (AMD EPYC).", "r²SCAN+rVV10 single point of a clean slab, with the search for lower states, in the DFT code (8 atoms): 460 s on 16 vCPUs (AMD EPYC).", "r²SCAN+rVV10 states of a free atom in the DFT code (1 atoms): 242 s on 8 vCPUs (AMD EPYC).", "PBEsol single point of a clean slab, with the search for lower states, in the DFT code (8 atoms): 38 s on 16 vCPUs (AMD EPYC).", "PBEsol states of a free atom in the DFT code (1 atoms): 30 s on 8 vCPUs (AMD EPYC).", "rev-vdW-DF2 single point of a clean slab, with the search for lower states, in the DFT code (8 atoms): 41 s on 16 vCPUs (AMD EPYC).", "rev-vdW-DF2 states of a free atom in the DFT code (1 atoms): 164 s on 8 vCPUs (AMD EPYC).", "RPBE single point of a clean slab, with the search for lower states, in the DFT code (8 atoms): 55 s on 16 vCPUs (AMD EPYC).", "RPBE states of a free atom in the DFT code (1 atoms): 49 s on 8 vCPUs (AMD EPYC)."]}